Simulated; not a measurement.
{"formula": "K4AtO5", "space_group": "I4", "property": "effective masses", "method": {"name": "r²SCAN without spin–orbit coupling or phonons, as the bare bands' conductivity masses, averaged over each edge's carriers at 300 K", "program": "The DFT code and BoltzTraP2 26.3.1"}, "notes": ["A carrier's mass is the harmonic mean over directions.", "The distance to the next band is the least at one k-point, among the states within 0.1 eV of the edge.", "The masses are averaged over magnetic domains.", "Spin–orbit coupling on its heavy atoms can change the masses markedly.", "The moments are held in their order, which a real crystal may have lost at 300 K. Another order, even of nearly the same energy, can halve or double a heavy mass.", "Values are capped at 50 mₑ. A heavier mass is only rough, and the interpolation's noise can make it far too light.", "The remaining notes are on the crystal's structure and ground state.", "Nearly all the compounds of At from which the hull is built are copies of like elements' compounds, so a missing competing phase is likelier than usual.", "Spin–orbit coupling, left out unless a result names it, is strong in At. In our r²SCAN tests it raised four astatides' formation energies by 0.2 eV per At atom, lowered KAtF₄'s by as much, and narrowed the astatides' gaps by up to 0.9 eV.", "r²SCAN can choose the wrong magnetic order, or give one to a crystal that really has none."], "caution": "Some of these results are doubtful; see the notes after them.", "values": {"electron_mass_mₑ": 5.5, "electron_masses_by_direction_mₑ": {"in the ab plane": 4.0, "along c": 24}, "electron_density_of_states_mass_mₑ": 6.4, "effective_density_of_conduction_states_at_300_K_per_cm3": 4e+20, "distance_to_the_next_conduction_band_of_its_spin_eV": 2.23, "hole_mass_mₑ": 17, "hole_masses_by_direction_mₑ": {"in the ab plane": 13, "along c": "over 50"}, "hole_density_of_states_mass_mₑ": 18, "effective_density_of_valence_states_at_300_K_per_cm3": 1.9e+21, "distance_to_the_next_valence_band_of_its_spin_eV": 0.33}, "structure": {"cell": {"a": 8.215, "c": 5.515}, "sites": [["K", "8c", 0.0922, 0.3008, 0], ["At", "2a", 0, 0, 0.4741], ["O", "2a", 0, 0, 0.1203], ["O", "8c", 0.0788, 0.2389, 0.5049]], "relaxed_in": "r²SCAN", "starting_structure": "a guess, made by putting other elements into another crystal's structure, with its cell estimated from like compounds, by learned potentials and a fit to DFT's volumes"}, "ground_state": {"method": "r²SCAN", "program": "dft", "energy_above_hull_meV_per_atom": 19, "magnetic_order": "antiferromagnetic", "kind_of_order_is_decided_in_this_method": false}, "notes_on_the_results": {"notes": ["Holes: 12.8 mₑ in the ab plane and 57 along c, with a harmonic mean of 17.3. Their density-of-states mass, with all bands and valleys, is 17.9 mₑ. At the edge's own wavevector, the next band of its spin lies 0.42 eV lower. Among the states within 0.1 eV of the edge, that vertical distance falls to about 0.33 eV.", "The gap of these bands, 0.84 eV, is well under HSE06's, 1.68, so their edges may be other states than the real ones, or have other shapes.", "The magnetic cell is twice as large as the crystal's primitive cell. That folds the bands, so the next band can be the same one, brought from another wavevector.", "The remaining notes are on the crystal's structure and ground state.", "The magnetic order is undecided, since the lowest states are too close to rank with confidence.", "The gap depends on the order: in r²SCAN and on the same k-points, another state, with a net moment of 1.0 μB per formula unit, has a gap that is 0.35 eV narrower.", "Where a spin is spread over several atoms, as here, the gap in r²SCAN was typically about half of HSE06's in our tests."], "on_the_method": {"known_error": "We have no test on magnets or on bands as narrow as its electrons' and holes', whose masses depend strongly on the functional, and whose real carriers often hop as small polarons."}}, "run_times": {"this_property": ["r²SCAN single point with band energies, 4 runs (20 atoms, 128 k-points, spin-polarised): from 4.7 min (bands at 82 k-points) to 6.7 min (bands at 310 k-points) on 16 vCPUs (Intel Xeon), summing to 25 min.", "BoltzTraP2, band interpolation and Boltzmann transport (20 atoms, 6 bands, 352 irreducible k-points): 3 s on 4 vCPUs (AMD EPYC).", "Together these used 6.6 vCPU-hours."]}}